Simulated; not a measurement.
{"material": "Pnma SrHfO₃(010) on P4/nmm PbBrF(001)", "family": "junctions of semiconductors and insulators", "design": {"substrate": "PbBrF", "film": "SrHfO3", "fit": 1}, "method": "One abrupt interface between two stoichiometric slabs in vacuum, at 0 K, with the film strained to the substrate. Indices are on the axes of each space group's standard setting. Each crystal was relaxed beforehand in r²SCAN+rVV10 in VASP. The learned potential PET-MAD ranked its faces and endings, and with D3 chose the arrangement, and but for magnetic metals and some other magnets set the film's thinning and inner displacements and each slab's far face, which DFT holds as they are. r²SCAN+rVV10 in our DFT code (PAW, 480 eV, dipole correction) relaxed up to 6 Å on each side of the interface, and the same atoms of each slab alone, for up to three pairs of endings. The values are those of the pair with the highest work of separation less the cost of its two cuts, which is the potential's less what the bare slabs gain in DFT. Band edges are those of the unstrained bulk crystals in HSE06, plus any spin–orbit shift, lined up by the atoms' potentials in each slab's middle, and followed to the interface along any field there. The spin–orbit shifts of PbBrF are HSE06's own, on that build. They're how far the whole zone's edges move, against the mean potential, when the coupling is turned on. The spin–orbit shifts of SrHfO₃ are from r²SCAN in VASP.", "check_against_measurements": {"summary": "The valence offsets were compared with published measurements on 103 pairs, whatever face was measured, and the conduction offsets on 40, many of them derived from measured gaps. They were 0.91 and 0.93 eV off (root mean square). Half of the valence offsets were within 0.38 eV, but 19 missed by over 1 eV, and the worst by 3.9 eV. Sorted afterwards, those with a face that is said to be made neutral by a partly filled plane, or with a warning of a field, did no better than predicting no change, and those with a gap of over 6 eV were about 1.2 eV off. The work and the dipole are unchecked. About a fifth of the library was added after this comparison: most of its magnets, ordered alloys and semimetals, every crystal of over 24 atoms, and those with Pr, Nd or a noble gas.", "properties": {"valence offset": {"bar": "missed, with a mean error in a change of 0.92 eV, against a bar of 0.35 and 1.76 for predicting no change", "least_change_taken_as_resolved": "0.95 eV"}, "conduction offset": {"bar": "missed, with a mean error in a change of 0.70 eV, against a bar of 0.35 and 1.42 for predicting no change", "least_change_taken_as_resolved": "0.95 eV"}}}, "warnings": ["Nothing tests how far the two crystals would react in time, or whether this interface could be grown. Other faces, endings or oxygen contents can give very different values."], "caution": "Some of these results are doubtful; see the notes after them.", "substrate": {"formula": "PbBrF", "space_group": "P4/nmm", "lattice_lengths_A": [4.174, 4.174, 7.55], "face": "(001)", "cells_in_the_ending": 1, "outer_planes_before_relaxing": "Br, Pb at 1.2 Å, F₂ at 2.6 Å", "on_the_relaxed_bare_face": "each element's outermost atom lies at a depth of 0.0 Å for Br, 1.3 Å for Pb and 2.7 Å for F", "hse06_gap_eV": 3.18, "r2scan_rvv10_gap_without_spin_orbit_coupling_eV": 2.93, "spin_orbit_coupling_included": true, "bare_ionisation_energy_eV": 7.6, "bare_electron_affinity_eV": 4.42}, "film": {"formula": "SrHfO3", "space_group": "Pnma", "lattice_lengths_A": [5.779, 8.146, 5.761], "face": "(010)", "cells_in_the_ending": 1, "outer_planes_before_relaxing": "Hf₂O₂, O₂ at 0.6 Å, Sr₂O₂ at 2.3 Å", "on_the_relaxed_bare_face": "each element's outermost atom lies at a depth of 0.0 Å for O, 0.2 Å for Hf and 2.0 Å for Sr", "note": "The lattice lengths are the unstrained crystal's, and the bare levels the strained film's.", "hse06_gap_eV": 5.74, "r2scan_rvv10_gap_without_spin_orbit_coupling_eV": 4.77, "spin_orbit_coupling_included": true, "bare_ionisation_energy_eV": 6.8, "bare_electron_affinity_eV": 1.06}, "fit": "1 cell of SrHfO₃(010) on 2 of PbBrF(001), with [100] along [110], in 34.8 Å² and 86 atoms; the film is strained by +2.5% and +2.1% in the plane and −1.1% along its normal", "values": {"valence_offset_eV": 1.49, "conduction_offset_eV": 4.05, "work_of_separation_J_per_m2": 0.52, "shortest_distance_across_A": 2.96, "interface_dipole_eV": 0.68, "alignment": "staggered (type II), with the lower conduction edge in PbBrF and the higher valence edge in SrHfO₃"}, "standard_errors": {}, "definitions": {"valence_offset_eV": "The film's valence edge less the substrate's.", "conduction_offset_eV": "The film's conduction edge less the substrate's.", "work_of_separation_J_per_m2": "The energy to part the interface into two relaxed slabs, with the film still strained.", "shortest_distance_across_A": "The shortest distance between an atom of the substrate and one of the film.", "interface_dipole_eV": "How far joining raises the film's levels against the substrate's, from where a common vacuum level puts them."}, "search": ["the learned potential PET-MAD, with D3's dispersion, relaxed 32 placings of 2 pairs of endings, and has a work of separation of 0.64 J/m² for this one", "PbBrF ends, before relaxing and in one cell of its face, in Br, Pb at 1.2 Å, F₂ at 2.6 Å", "SrHfO₃ ends, before relaxing and in one cell of its face, in Hf₂O₂, O₂ at 0.6 Å, Sr₂O₂ at 2.3 Å"], "other_endings": ["in the same DFT with SrHfO₃ ending in Sr₂O₂, Hf₂O₂ at 1.9 Å, O₂ at 2.3 Å, which ranks 0.10 J/m² behind: valence offset +1.57 eV, conduction offset +4.13 eV, dipole −0.50 eV and work of separation 0.42 J/m², with a bare ionisation energy of 5.53 eV for SrHfO₃ and Sr–Br nearest across (its joined cell's furthest atom, of Sr, moved 0.31 Å)"], "bonding": "shortest distance across 2.96 Å (Hf–Br, the film's atom first); contacts within 1.17 times their covalent radii and 0.7 Å of both atoms' shortest: Hf–Br 5.7 per nm² at 2.96 Å", "structure": {"cell_A": [[4.174, 4.174, 0.0], [-4.174, 4.174, 0.0], [0.0, 0.0, 56.0]], "symbols": "Br Pb F F Pb Br Br Pb F F Pb Br Br Pb F F Pb Br Br Pb F F Pb Br Br Pb F F Pb Br Br Pb F F Pb Br Sr Sr O O O O Hf Hf O O Sr Sr O O O O Hf Hf O O Sr Sr O O O O Hf Hf O O Sr Sr O O O O Hf Hf O O Sr Sr O O O O Hf Hf O O", "substrate_atoms": 36, "positions_from_the_learned_potential_A": [[-2.08, 4.18, 7.24], [-0.0, 2.08, 8.51], [0.0, 0.0, 9.98], [-2.08, 6.26, 9.98], [-2.09, 4.18, 11.44], [0.0, 2.09, 12.65], [-2.09, 4.17, 14.91], [0.0, 2.09, 16.1], [0.0, 0.0, 17.55], [2.09, 2.09, 17.55], [-2.09, 4.17, 19.0], [0.0, 2.09, 20.2], [-2.09, 4.17, 22.46], [-0.02, 2.09, 23.57], [4.17, 4.17, 25.1], [2.08, 2.09, 25.1], [-2.09, 4.17, 26.49], [0.02, 2.05, 27.76], [2.09, 4.18, 7.24], [-0.0, 6.26, 8.51], [0.0, 4.18, 9.98], [-2.08, 2.09, 9.98], [2.09, 4.18, 11.44], [0.0, 6.26, 12.65], [2.09, 4.17, 14.91], [0.0, 6.26, 16.1], [0.0, 4.17, 17.55], [-2.09, 2.09, 17.55], [2.09, 4.17, 19.0], [0.0, 6.26, 20.2], [2.09, 4.17, 22.46], [-0.01, 6.26, 23.57], [-0.01, 4.17, 25.1], [-2.09, 2.09, 25.1], [2.08, 4.17, 26.5], [-0.04, 6.3, 27.75], [-1.83, 4.26, 48.58], [2.14, 4.48, 48.58], [0.13, 5.85, 48.76], [-0.46, 2.27, 48.76], [2.06, 2.41, 47.05], [-3.89, 4.2, 47.06], [0.01, 2.12, 46.8], [-0.01, 6.32, 46.8], [2.05, 5.99, 46.49], [-0.31, 4.19, 46.49], [-2.21, 4.07, 44.73], [1.94, 4.1, 44.72], [-0.25, 6.65, 44.75], [0.33, 1.86, 44.75], [-0.24, 4.19, 43.04], [2.06, 6.06, 43.02], [-0.03, 6.28, 42.74], [-0.03, 2.1, 42.74], [-3.99, 4.19, 42.44], [2.06, 2.32, 42.46], [-2.04, 4.3, 40.73], [2.17, 4.27, 40.73], [0.19, 5.91, 40.73], [-0.38, 2.36, 40.73], [2.06, 2.32, 38.99], [-3.99, 4.19, 39.01], [-0.03, 2.1, 38.71], [-0.03, 6.28, 38.71], [2.06, 6.06, 38.43], [-0.24, 4.19, 38.41], [-2.2, 4.07, 36.7], [1.95, 4.11, 36.7], [-0.25, 6.64, 36.7], [0.32, 1.85, 36.7], [-0.23, 4.19, 35.01], [2.07, 6.07, 34.99], [-0.05, 6.27, 34.69], [-0.04, 2.08, 34.69], [-3.95, 4.19, 34.41], [2.07, 2.35, 34.44], [-2.12, 4.21, 32.49], [2.07, 4.18, 32.49], [0.19, 5.97, 32.68], [-0.28, 2.36, 32.68], [2.05, 2.09, 30.93], [4.15, 4.18, 30.94], [-0.06, 2.13, 30.73], [-0.0, 6.24, 30.73], [2.05, 6.26, 30.6], [-0.03, 4.18, 30.56]], "relaxed_positions_A": [[-2.08, 4.18, 7.24], [-0.0, 2.08, 8.51], [0.0, 0.0, 9.98], [-2.08, 6.26, 9.98], [-2.09, 4.18, 11.44], [0.0, 2.09, 12.65], [-2.09, 4.17, 14.91], [0.0, 2.09, 16.1], [0.0, 0.0, 17.55], [2.09, 2.09, 17.55], [-2.09, 4.17, 19.0], [0.0, 2.09, 20.2], [-2.09, 4.17, 22.46], [-0.0, 2.09, 23.66], [4.17, 4.18, 25.11], [2.08, 2.09, 25.11], [-2.08, 4.17, 26.57], [0.04, 2.04, 27.7], [2.09, 4.18, 7.24], [-0.0, 6.26, 8.51], [0.0, 4.18, 9.98], [-2.08, 2.09, 9.98], [2.09, 4.18, 11.44], [0.0, 6.26, 12.65], [2.09, 4.17, 14.91], [0.0, 6.26, 16.1], [0.0, 4.17, 17.55], [-2.09, 2.09, 17.55], [2.09, 4.17, 19.0], [0.0, 6.26, 20.2], [2.09, 4.17, 22.46], [-0.01, 6.26, 23.66], [-0.0, 4.18, 25.12], [-2.09, 2.09, 25.12], [2.08, 4.18, 26.57], [-0.05, 6.31, 27.7], [-1.82, 4.26, 48.49], [2.14, 4.47, 48.49], [0.14, 5.84, 48.67], [-0.45, 2.26, 48.67], [2.07, 2.41, 46.96], [-3.89, 4.19, 46.97], [0.02, 2.11, 46.72], [-0.01, 6.32, 46.72], [2.06, 5.98, 46.4], [-0.31, 4.18, 46.4], [-2.2, 4.07, 44.64], [1.95, 4.1, 44.63], [-0.25, 6.65, 44.66], [0.34, 1.86, 44.66], [-0.24, 4.18, 42.95], [2.06, 6.05, 42.93], [-0.02, 6.27, 42.65], [-0.02, 2.1, 42.65], [-3.98, 4.19, 42.35], [2.07, 2.32, 42.37], [-2.03, 4.3, 40.64], [2.18, 4.27, 40.64], [0.2, 5.9, 40.64], [-0.37, 2.35, 40.64], [2.07, 2.32, 38.9], [-3.98, 4.19, 38.92], [-0.02, 2.1, 38.62], [-0.02, 6.27, 38.62], [2.06, 6.05, 38.34], [-0.23, 4.18, 38.32], [-2.19, 4.07, 36.61], [1.95, 4.1, 36.61], [-0.24, 6.64, 36.61], [0.33, 1.84, 36.61], [-0.18, 4.18, 34.92], [2.06, 6.11, 34.89], [-0.05, 6.26, 34.61], [-0.03, 2.07, 34.61], [-4.03, 4.18, 34.29], [2.07, 2.26, 34.32], [-2.12, 4.23, 32.45], [2.11, 4.17, 32.46], [0.23, 5.96, 32.59], [-0.29, 2.38, 32.59], [2.07, 2.1, 30.83], [4.16, 4.18, 30.84], [-0.05, 2.14, 30.66], [0.02, 6.23, 30.66], [2.07, 6.27, 30.45], [-0.02, 4.18, 30.41]], "largest_force_eV_per_A": 0.069}, "notes_on_the_results": {"warnings": ["The comparison with measurements had no search of the whole zone, and took every spin–orbit shift from r²SCAN, so it doesn't test how the edges of PbBrF are found here."]}, "run_times": ["structure search with the learned potential PET-MAD and D3 (86 atoms): 169 s on 16 vCPUs (AMD EPYC).", "r²SCAN+rVV10 potentials and edges of a bulk crystal in our DFT code, 2 runs (6 to 20 atoms): 6 to 13 s each on 16 vCPUs (AMD EPYC).", "HSE06 band edges of a bulk crystal in our DFT code (6 atoms): 7 s on 16 vCPUs (AMD EPYC).", "HSE06 band edges of a bulk crystal in our DFT code (20 atoms): 32 s on 60 vCPUs (AMD EPYC).", "r²SCAN+rVV10 relaxation of a slab in our DFT code, 5 runs (36 to 86 atoms): 102 to 819 s each on 16 vCPUs (Intel Xeon).", "r²SCAN+rVV10 single point of a slab in our DFT code, 5 runs (36 to 86 atoms): 28 to 196 s each on 16 vCPUs (AMD EPYC, Intel Xeon).", "HSE06 band edges of PbBrF, at listed points and over the zone, in our DFT code (6 atoms): 11 s on 16 vCPUs (AMD EPYC).", "HSE06 band edges of PbBrF over the zone, without and with spin–orbit coupling, each started from r²SCAN, in our DFT code (6 atoms): 114 s on 16 vCPUs (Intel Xeon).", "HSE06 band edges of SrHfO₃, at listed points and over the zone, in our DFT code (20 atoms): 21 s on 16 vCPUs (AMD EPYC)."]}